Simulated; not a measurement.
{"subject": "Segregation of Li to the Σ5 (310)[001] symmetric tilt boundary of Cu (fcc)", "series": ["Guests at the Σ5 (310)[001] symmetric tilt boundary of Cu (fcc), in which the guest changes", "Li at the grain boundaries of Cu (fcc), in which the boundary changes", "Li at the Σ5 (310)[001] symmetric tilt boundary of fcc metals, in which the host changes"], "method": "Plane-wave PAW r²SCAN, at a cutoff of 450 eV, with no spin–orbit coupling, zero-point energy or entropy. The periodic cell has 160 sites and one guest for every 0.81 nm² of the boundary, 9.1 Å from its images. Its size is fixed, and its second boundary, whose atoms are held, is 11.6 Å away. The learned potential PET-MAD proposed forms at the boundary from 22 starts. r²SCAN relaxed 7 of those forms, mostly the likeliest to be lowest. The perfect crystal, in a cell of 108 sites, was searched likewise. The starts had the guest both on sites and in holes, and an atom that it replaces goes to the perfect crystal. A guest beside a vacancy wasn't tried, and a large one may lie lower there. Relaxations ran to 0.015 eV/Å, looser than the program's default, on 4 k-points with a Gaussian smearing of 0.25 eV. Each energy is a single point on 32 k-points, at a smearing of 0.15 eV, with a search for lower electronic states, extrapolated to no smearing. In those the program solves a few k-points and interpolates to the rest, which isn't its default, and the search's trials take a coarser mesh. The other cells' meshes are about as dense. The other methods are such single points on r²SCAN's lowest structures, scaled to their own volume of Cu: PBEsol (360 eV, lengths × 0.9964) and RPBE (360 eV, lengths × 1.0269). Neighbours are an element's atoms up to 1.25 times as far as its nearest. A segregation energy is a form's energy less that of the guest's lowest form in the perfect crystal, so a negative one means that the boundary binds it. Whether the guest would dissolve or precipitate isn't tested.", "known_errors": "In our tests on 14 cases in metals, twice the area moved the lowest segregation energy by 0.04 eV on average (6% of the mean size, and at most 0.20 eV), and the change in the work of separation by 0.05 eV on average (5% of the mean size, and at most 0.39 eV). Harder searches on other potentials found a form over 0.05 eV lower, in the bulk or at the boundary, in none of 40 random cases, and on the faces in 1 of 40.", "lab_check": "This sort missed its lab check, of segregation energies in metals. Differences between guests' enthalpies in one metal were off by 0.43 eV, or 139% of their measured size. The median of three of our higher-energy boundaries stood for a polycrystal. Ours is the lowest site's energy at 0 K, while a measurement is made hot, and averages over many sites.", "clean_boundary": {"method": "r²SCAN", "crystal": "fcc", "sigma": 5, "disorientation_deg": 36.87, "energy_J_m2": 0.972, "excess_volume_A": 0.33, "work_of_separation_J_m2": 2.82, "roomiest_hole_radius_A": 2.03, "roomiest_hole_radius_in_the_bulk_A": 1.79, "repeat_in_coincidence_cells": 1, "found_by": "A search of 1,189 trials on interatomic potentials, ranked by the learned PET-MAD, varied the grains' slide, the boundary's number of atoms and its repeat, at the crystal's composition. r²SCAN relaxed the lowest candidates, and this is the lowest of those that ended soundly, or the simplest that ties with it."}, "in_the_perfect_crystal": [{"form": "in place of Cu", "r²SCAN": {"site_without_the_guest": {"neighbours": "12 Cu at a mean 2.53 Å", "Voronoi_volume_A3": 11.4}, "guest_to_neighbours_A": {"Cu": [2.53, 2.54, 2.54, 2.54, 2.54, 2.54, 2.54, 2.54, 2.54, 2.54, 2.54, 2.54]}, "guest_Voronoi_volume_A3": 11.5, "largest_move_of_the_host_A": 0.02, "guest_Bader_charge_e": 0.84}}], "at_the_boundary": [{"form": "in place of Cu, on the plane (the roomiest site)", "such_places_per_nm2": 4.95, "r²SCAN": {"site_without_the_guest": {"neighbours": "14 Cu at a mean 2.75 Å", "Voronoi_volume_A3": 14.1}, "guest_to_neighbours_A": {"Cu": [2.64, 2.64, 2.68, 2.68, 2.68, 2.68, 2.85, 2.85, 2.85, 2.85, 2.88, 2.88, 2.88, 2.88]}, "guest_Voronoi_volume_A3": 14.7, "largest_move_of_the_host_A": 0.07, "guest_Bader_charge_e": 0.86, "segregation_energy_eV": -0.47}}, {"form": "in place of Cu, 1.6 Å from the plane", "such_places_per_nm2": 9.89, "r²SCAN": {"site_without_the_guest": {"neighbours": "11 Cu at a mean 2.54 Å", "Voronoi_volume_A3": 12.2}, "guest_to_neighbours_A": {"Cu": [2.42, 2.42, 2.53, 2.53, 2.57, 2.6, 2.6, 2.61, 2.61, 2.65, 2.85, 3.0]}, "guest_Voronoi_volume_A3": 12.7, "largest_move_of_the_host_A": 0.07, "guest_Bader_charge_e": 0.85, "segregation_energy_eV": -0.13}}, {"form": "in place of Cu, 1.1 Å from the plane", "such_places_per_nm2": 9.89, "r²SCAN": {"site_without_the_guest": {"neighbours": "10 Cu at a mean 2.49 Å", "Voronoi_volume_A3": 11.9}, "guest_to_neighbours_A": {"Cu": [2.26, 2.45, 2.46, 2.47, 2.48, 2.55, 2.57, 2.57, 2.72, 2.72]}, "guest_Voronoi_volume_A3": 12.5, "largest_move_of_the_host_A": 0.11, "guest_Bader_charge_e": 0.84, "segregation_energy_eV": -0.05}}, {"form": "in place of Cu, 2.7 Å from the plane", "such_places_per_nm2": 9.89, "r²SCAN": {"site_without_the_guest": {"neighbours": "12 Cu at a mean 2.55 Å", "Voronoi_volume_A3": 11.6}, "guest_to_neighbours_A": {"Cu": [2.43, 2.43, 2.51, 2.52, 2.52, 2.53, 2.54, 2.58, 2.59, 2.59, 2.59, 2.91]}, "guest_Voronoi_volume_A3": 11.8, "largest_move_of_the_host_A": 0.05, "guest_Bader_charge_e": 0.84, "segregation_energy_eV": -0.05}}, {"form": "in place of Cu, 2.1 Å from the plane", "such_places_per_nm2": 9.89, "r²SCAN": {"site_without_the_guest": {"neighbours": "12 Cu at a mean 2.56 Å", "Voronoi_volume_A3": 11.8}, "guest_to_neighbours_A": {"Cu": [2.41, 2.43, 2.54, 2.54, 2.55, 2.55, 2.58, 2.58, 2.58, 2.59, 2.86, 2.87]}, "guest_Voronoi_volume_A3": 12.2, "largest_move_of_the_host_A": 0.07, "guest_Bader_charge_e": 0.84, "segregation_energy_eV": -0.04}}, {"form": "in place of Cu, 3.3 Å from the plane", "such_places_per_nm2": 9.89, "r²SCAN": {"site_without_the_guest": {"neighbours": "12 Cu at a mean 2.53 Å", "Voronoi_volume_A3": 11.4}, "guest_to_neighbours_A": {"Cu": [2.45, 2.51, 2.51, 2.52, 2.53, 2.53, 2.55, 2.56, 2.56, 2.57, 2.58, 2.58]}, "guest_Voronoi_volume_A3": 11.5, "largest_move_of_the_host_A": 0.02, "guest_Bader_charge_e": 0.84, "segregation_energy_eV": 0.02}}, {"form": "in place of Cu, on the plane (the tightest site)", "such_places_per_nm2": 4.95, "r²SCAN": {"site_without_the_guest": {"neighbours": "10 Cu at a mean 2.47 Å", "Voronoi_volume_A3": 11.4}, "guest_to_neighbours_A": {"Cu": [2.4, 2.4, 2.45, 2.45, 2.45, 2.45, 2.57, 2.57, 2.61, 2.61]}, "guest_Voronoi_volume_A3": 11.8, "largest_move_of_the_host_A": 0.09, "guest_Bader_charge_e": 0.83, "segregation_energy_eV": 0.06}}], "lowest_form": {"segregation_energy_eV": {"r²SCAN": -0.47, "PBEsol": -0.44, "RPBE": -0.4}, "agreement": "The methods agree on the sign. In r²SCAN, PBEsol and RPBE the boundary binds the guest. They span 0.07 eV, or 15% of the largest."}, "cohesion": {"method": "The cell is parted at the weakest cut that was found for the clean boundary (others may be as weak) by 13 Å of vacuum, with a dipole correction, and relaxed. The change in the work of separation is the guest's energy on the faces less that in its lowest form at the boundary (Rice and Wang's measure), so a positive one strengthens it and a negative one embrittles it. This is ideal brittle parting, with no plasticity, and it matters only as far as the guest gathers there. r²SCAN relaxed 4 of the potential's forms on the faces.", "lab_check": "This sort passed its lab check, of the sign of a guest's effect on cohesion in metals. Most of those measurements are loose, and the size of the change is unchecked.", "with_the_guest_in_its_lowest_form_on_or_just_under_either_face": {"form": "in place of Cu, 0.5 Å beyond the outermost plane of a face", "r²SCAN": {"site_without_the_guest": {"neighbours": "6 Cu at a mean 2.46 Å"}, "guest_off_that_site_A": 0.46, "guest_to_neighbours_A": {"Cu": [2.67, 2.67, 2.71, 2.74, 2.74, 2.76]}, "largest_move_of_the_host_A": 0.09, "guest_Bader_charge_e": 0.89, "change_in_work_function_eV": -0.43, "segregation_energy_eV": -1.07}, "change_in_work_of_separation_eV_per_guest": {"r²SCAN": -0.6, "PBEsol": -0.65, "RPBE": -0.31}, "at_this_coverage": {"r²SCAN": {"J_m2": -0.12, "percent_of_the_clean_work": -4.2}}, "agreement": "The methods agree on the sign. In r²SCAN, PBEsol and RPBE it lowers the work of separation of the boundary. They span 0.34 eV, or 52% of the largest."}, "with_the_guest_left_where_that_cut_finds_it": {"form": "in place of Cu, in the outermost plane of a face", "r²SCAN": {"site_without_the_guest": {"neighbours": "8 Cu at a mean 2.49 Å"}, "guest_off_that_site_A": 0.5, "guest_to_neighbours_A": {"Cu": [2.62, 2.62, 2.69, 2.69, 2.77, 2.77, 2.78, 2.84]}, "largest_move_of_the_host_A": 0.12, "guest_Bader_charge_e": 0.87, "change_in_work_function_eV": -0.22, "segregation_energy_eV": -0.65}, "change_in_work_of_separation_eV_per_guest": {"r²SCAN": -0.18, "PBEsol": -0.22, "RPBE": -0.04}, "at_this_coverage": {"r²SCAN": {"J_m2": -0.04, "percent_of_the_clean_work": -1.3}}, "agreement": "In r²SCAN and PBEsol it lowers the work of this parting, which isn't the easiest. In RPBE the value is within 0.05 eV of zero. They span 0.18 eV, or 82% of the largest."}}, "structure": {"about": "The lowest form at the boundary, relaxed in r²SCAN, in Å, from the guest outwards. The boundary is normal to z.", "cell": [[7.151, 5.654, 0.0], [-7.151, 5.654, 0.0], [0.0, 0.0, 23.268]], "atoms": "Li 0.00 0.00 0.00; Cu -1.80 -1.93 0.00; Cu 1.80 -1.93 0.00; Cu 1.85 1.56 -1.16; Cu -1.85 1.56 -1.16; Cu 1.85 1.56 1.16; Cu -1.85 1.56 1.16; Cu 1.79 -0.69 -2.11; Cu 1.79 -0.69 2.11; Cu -1.80 -0.69 -2.11; Cu -1.80 -0.69 2.11; Cu 0.00 0.98 -2.71; Cu 0.00 0.98 2.71; Cu 0.00 -2.42 -1.57; Cu 0.00 -2.42 1.57; Cu 3.53 -0.06 0.00; Cu -3.54 -0.06 0.00; Cu 0.00 3.23 -1.54; Cu 0.00 3.23 1.54; Cu 0.00 -1.27 -3.82; Cu 0.00 -1.27 3.82; Cu 1.81 3.77 0.00; Cu -1.81 3.77 0.00; Cu 3.56 -2.38 1.59; Cu 3.56 -2.38 -1.59; Cu -3.56 -2.38 1.59; Cu -3.56 -2.38 -1.59; Cu 3.59 0.96 -2.73; Cu 3.59 0.96 2.73; Cu -3.59 0.96 2.73; Cu -3.59 0.96 -2.73; Cu 1.79 2.70 -3.30; Cu -1.79 2.70 -3.30; Cu 1.79 2.70 3.31; Cu -1.79 2.70 3.31; Cu 1.79 -4.14 -1.15; Cu -1.79 -4.14 -1.15; Cu 1.79 -4.14 1.15; Cu -1.79 -4.14 1.15; Cu 1.78 0.42 -4.40; Cu 1.78 0.42 4.40; Cu -1.79 0.42 -4.40; Cu -1.79 0.42 4.40; Cu 1.78 -2.95 -3.30; Cu 1.78 -2.95 3.30; Cu -1.79 -2.95 -3.30; Cu -1.79 -2.95 3.30; Cu 3.58 -1.28 -3.85; Cu 3.58 -1.28 3.85; Cu -3.58 -1.28 3.85; Cu -3.58 -1.28 -3.85; Cu 0.00 2.11 -4.98; Cu 0.00 2.11 4.99; Cu 0.00 -4.70 -2.71; Cu 0.00 -4.70 2.71; Cu 0.00 5.59 0.00; Cu 0.00 4.37 -3.83; Cu 0.00 4.37 3.83; Cu 5.37 -0.71 -2.11; Cu 5.37 -0.71 2.11; Cu -5.37 -0.71 -2.11; Cu -5.37 -0.71 2.11; Cu 0.00 -0.16 -6.10; Cu 0.00 -0.16 6.10; Cu 1.78 -1.84 -5.54; Cu 0.00 -3.54 -4.98; Cu -1.79 -1.84 -5.54; Cu 0.00 -3.54 4.98; Cu 1.78 -1.84 5.54; Cu -1.79 -1.84 5.54; Cu 3.57 2.11 -4.98; Cu 3.58 2.11 4.98; Cu -3.58 2.11 -4.98; Cu -3.58 2.11 4.98; Cu 5.37 0.41 -4.40; Cu 5.37 0.41 4.40; Cu -5.37 0.41 -4.40; Cu -5.37 0.41 4.40; Cu 1.78 3.81 -5.55; Cu -1.79 3.81 -5.55; Cu 1.78 3.81 5.55; Cu -1.79 3.81 5.55; Cu 3.57 -0.15 -6.10; Cu 1.78 1.54 -6.66; Cu 3.57 -0.15 6.10; Cu -1.79 1.54 -6.66; Cu 1.78 1.54 6.67; Cu -3.58 -0.15 -6.10; Cu -1.79 1.54 6.67; Cu -3.58 -0.15 6.10; Cu -0.01 -2.41 -7.24; Cu 0.00 -2.41 7.25; Cu -0.01 3.24 -7.25; Cu 0.00 3.24 7.25; Cu 1.78 -4.11 -6.66; Cu -1.79 -4.11 -6.66; Cu 1.78 -4.11 6.67; Cu -1.79 -4.11 6.67; Cu 1.78 -0.72 -7.81; Cu -1.79 -0.72 -7.81; Cu 1.78 -0.72 7.81; Cu -1.79 -0.72 7.81; Cu 0.00 5.50 -6.10; Cu 0.00 5.50 6.10; Cu -0.01 0.96 -8.34; Cu 0.00 0.96 8.35; Cu 3.57 -2.41 -7.24; Cu 3.57 -2.41 7.25; Cu -3.58 -2.41 -7.24; Cu -3.58 -2.41 7.25; Cu 3.57 0.96 -8.34; Cu 3.57 0.96 8.35; Cu -3.58 0.96 -8.34; Cu -3.58 0.96 8.35; Cu 5.36 -0.72 -7.81; Cu 1.78 2.70 -8.93; Cu -1.79 2.70 -8.93; Cu 5.36 -0.72 7.81; Cu 1.78 2.70 8.93; Cu -1.79 2.70 8.93; Cu -5.37 -0.72 -7.81; Cu -5.37 -0.72 7.81; Cu 1.78 -2.96 -8.93; Cu -1.79 -2.96 -8.93; Cu -0.01 -4.70 -8.34; Cu 1.78 -2.96 8.93; Cu -0.01 -4.70 8.35; Cu -1.79 -2.96 8.93; Cu -0.01 -1.30 -9.53; Cu 0.00 -1.30 9.54; Cu 1.78 0.40 -10.07; Cu -1.79 0.41 -10.07; Cu 1.78 0.40 10.07; Cu -1.79 0.41 10.07; Cu 3.57 -1.30 -9.53; Cu 3.57 -1.29 9.54; Cu -3.58 -1.30 -9.53; Cu -3.58 -1.30 9.54; Cu -0.01 4.36 -9.54; Cu -0.01 4.36 9.54; Cu -0.01 2.13 -10.49; Cu -0.01 2.13 10.49; Cu -0.01 -3.52 -10.49; Cu -0.01 -3.52 10.49; Cu 3.57 2.13 -10.49; Cu 3.57 2.13 10.49; Cu -3.58 2.13 -10.49; Cu -3.58 2.13 10.49; Cu 5.36 0.40 -10.07; Cu 5.36 0.40 10.07; Cu -5.37 0.40 -10.07; Cu -5.37 0.40 10.07; Cu -0.01 -0.10 -11.63; Cu 1.78 -1.94 -11.63; Cu -1.79 -1.94 -11.63; Cu 3.57 -0.10 -11.63; Cu -3.58 -0.10 -11.63; Cu 1.78 3.71 -11.63; Cu -1.79 3.71 -11.63; Cu -0.01 5.55 -11.63"}, "run_times": ["relaxations with the learned potential PET-MAD, which propose the guest's sites, 3 runs (108 to 160 atoms): 84 to 174 s each on 16 vCPUs (AMD EPYC, Intel Xeon).", "r²SCAN relaxation, 13 runs (108 to 160 atoms): 91 to 657 s each on 8 vCPUs (AMD EPYC, Intel Xeon).", "r²SCAN single point, with a search for lower electronic states, in the DFT code, 9 runs (108 to 160 atoms): 354 to 3,833 s each on 16 vCPUs (AMD EPYC, Intel Xeon).", "PBEsol stresses of the perfect crystal, for its lattice, in the DFT code (1 atoms): 4 s on 16 vCPUs (AMD EPYC).", "PBEsol single point, with a search for lower electronic states, in the DFT code, 2 runs (108 atoms): 319 to 1,372 s each on 8 vCPUs (AMD EPYC, Intel Xeon).", "RPBE stresses of the perfect crystal, for its lattice, in the DFT code (1 atoms): 5 s on 16 vCPUs (AMD EPYC).", "RPBE single point, with a search for lower electronic states, in the DFT code, 2 runs (108 atoms): 466 to 892 s each on 8 vCPUs (AMD EPYC, Intel Xeon).", "r²SCAN single point, with a search for lower electronic states, in the DFT code, 2 runs (160 atoms): 67 to 87 s each on one H200.", "PBEsol single point, with a search for lower electronic states, in the DFT code, 4 runs (160 atoms): 26 to 33 s each on one H100.", "RPBE single point, with a search for lower electronic states, in the DFT code, 3 runs (160 atoms): 33 to 40 s each on one H100.", "RPBE single point, with a search for lower electronic states, in the DFT code (160 atoms): 26 s on one H200.", "r²SCAN relaxation, 5 runs (160 to 161 atoms): 147 to 327 s each on 16 vCPUs (AMD EPYC, AMD EPYC 9755, Intel Xeon 6975P-C).", "r²SCAN relaxation (160 atoms): 16 s on one H100.", "r²SCAN single point, with a search for lower electronic states, in the DFT code, 3 runs (160 to 161 atoms): 71 to 95 s each on one H100.", "PBEsol single point, with a search for lower electronic states, in the DFT code (160 atoms): 970 s on 16 vCPUs (AMD EPYC).", "RPBE single point, with a search for lower electronic states, in the DFT code (160 atoms): 917 s on 16 vCPUs (AMD EPYC)."]}